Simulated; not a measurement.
{"property": "local vibrational modes of a defect", "host": "zinc-blende GaP", "formula": "GaP", "defect": "O on a site of P paired with Si on a site of Ga", "symbol": "O_P–Si_Ga", "charge": "0", "space_group_of_the_host": "F-43m", "series": ["Local modes of O on a site of P paired with another defect, in zinc-blende GaP", "Local modes of O_P–Si_Ga in zinc-blende GaP, by charge", "Local modes of O_P–Si_Ga(0) across hosts"], "method": "Every value is calculated by DFT, and not measured, in the plane-wave PAW program VASP 6.6.1, and is in the meta-GGA r²SCAN unless it's under another method's name. The cell has 64 sites, on the lattice of r²SCAN in our DFT code, with a shifted 2×2×2 k-mesh, a cutoff of 500 eV and the PAW files Ga_d_GW, O_GW_new, P_GW and Si. Each run began with a rough one in PBEsol. The form and spin that it starts from were the lowest at this charge in HSE06, in a search of many sites, shapes and spins in our DFT code, on an earlier build, in which this charge is stable for some Fermi levels. That leaves out states whose carrier spreads into the host's bands. Such a search misses a lower form in about 4% of cases. r²SCAN relaxed that start, and moved each light atom (O#2 and Si#1) by ±0.02 Å along three axes. The other force constants began as the perfect supercell's in r²SCAN, with guessed springs for new bonds. Those that a local mode needs were then calculated, by further moves along it, until at least 95% of it lay along calculated moves. That analysis is by our own code. To compare methods, r²SCAN, the screened hybrid HSE06 and the GGAs PBEsol and RPBE were each set to relax the defect in a cell of 64 sites with one k-point, and to move it there along the highest of those modes, up to three (only the highest of a degenerate set), allowing for a small change in their shape. All keep that one lattice. Each method's own would change its values. There is no dispersion term, spin–orbit coupling, temperature or zero-point expansion of the lattice.", "lab_check": "For modes of heavier atoms, r²SCAN passed a check against 45 measured lines in semiconductors, with none in an oxide. It found no mode for one. Its harmonic values of the rest were 2.0% off on average and 9% at worst, and its changes between defects in one host were 8% off, with the right sign in 269 of the 270 that were over 3%. HSE06 was about 2% off, and PBEsol and RPBE 3 to 4% too low. Over both H and heavier atoms, 45 isotope shifts were 4.6% off. Most of the measured lines were read in abstracts, reviews and tables, and no mode in a gap of the host's bands was among them.", "known_error": "No larger cell was tried in this host. In silicon, a cell of this size with this k-mesh mostly gave wavenumbers up to 3% lower than one of 216 sites, and another structure for H beside Pt or Ag. Harder PAW files at 950 eV changed 115 defects' modes by 0.5% on average and 7% at most. Moving every atom changed three defects' by at most 0.2%. A mode near a band's edge can count as local in one cell and not in another, and one can be missed if it's weakly localised, above all in a gap, or if it lies mostly on a displaced neighbour. Under 1,000 cm⁻¹ HSE06's values, which come from its forces, are now and then rough. ", "definitions": "A local mode here lies outside the perfect crystal's phonon bands (over 1% above their top, or in a gap and 2.5% clear of them), and has at least 30% of its kinetic energy on the light atoms and their neighbours. The defect's other atoms may have modes of their own, which are given apart, and only where they were calculated and lie over 2% above the bands. The point group is that of the atoms within about 3 Å of the defect, to 0.05 Å. Modes that it makes degenerate are given as one, at their mean, since the cell's shape and its k-points can split them, and can lower the point group too. Wavenumbers are harmonic unless they're called anharmonic, and are for each element's commonest isotope. Whether a mode shows in infrared absorption or Raman scattering isn't calculated. A light atom's force constants and own wavenumbers are with every other atom held, along its three principal axes, and aren't lines of a spectrum. Its quartiles are those of the wavenumbers among which its kinetic energy along that axis is shared once all atoms move. Inside the host's bands these are rough, since they rest mostly on the perfect crystal's force constants, and are no sharp lines. A small v is a vacancy.", "structure_in_r²SCAN": {"shape": "One Si lies on a 4-fold site of Ga, with 1 O at 1.62 Å and 3 P at 2.26 to 2.39 Å. One O lies between the sites, with 1 Si at 1.62 Å and 1 Ga at 1.97 Å. A 4-fold site of P is empty, 2.33 Å from the Si and 1.04 Å from the O. Those two atoms are 1.62 Å apart. Of the host's other atoms, these have drawn together: Ga–Ga from 3.86 to 2.78 Å.", "point_group": "Cs", "atoms_Å": {"Si#1": "0.000 0.000 0.000", "O#2": "-0.551 -1.078 1.078", "Ga#3": "-0.053 -2.424 2.425", "P#4": "1.199 -1.186 -1.511", "P#5": "1.199 1.512 1.185", "P#6": "-1.448 1.340 -1.340", "Ga#7": "-0.273 2.806 2.575", "Ga#8": "-0.274 -2.575 -2.806", "Ga#9": "-0.195 2.834 -2.834"}, "largest_force_left_eV/Å": 0.005}, "electrons_in_r²SCAN": {"net_spin_μB": 0, "least_gap_within_one_spin_at_the_k_point_eV": 1.64, "energies_of_other_net_spins_above_it_unrelaxed_with_64_sites_and_one_k_point_eV": {"2 μB": 1.81}}, "top_of_the_host's_phonon_bands_in_r²SCAN": "398 cm⁻¹, from the force constants of a perfect cell of 216 sites. Those lack the long-range field of the longest longitudinal optical waves, which may lie higher, or in a gap. Without that field a gap among the optical bands can also close, and a mode in it then isn't listed.", "local_modes": [{"r²SCAN_wavenumber_cm⁻¹": 886, "degeneracy": 1, "lies": "123% above the host's phonon bands", "motion": "It's shared by Si#1 and O#2.", "shares_of_its_kinetic_energy": {"O#2": 0.66, "Si#1": 0.34}, "moves_for_a_longest_of_1": {"Si#1": "0.18 0.36 -0.36", "O#2": "-0.26 -0.68 0.68"}, "changes_of_bonds_with_those_moves": {"Si#1–O#2": 1.53, "O#2–Ga#3": -0.88, "Si#1–P#4": -0.15, "Si#1–P#5": -0.15, "Si#1–P#6": -0.29}, "direction_of_O#2's_move": "15° from a ⟨110⟩ direction", "isotopes_in_r²SCAN": [{"change": "¹⁸O in place of ¹⁶O at O#2", "wavenumber_cm⁻¹": 853, "shift_cm⁻¹": -33.1}, {"change": "³⁰Si in place of ²⁸Si at Si#1", "wavenumber_cm⁻¹": 877, "shift_cm⁻¹": -9.9}], "by_method_with_64_sites_and_one_k_point_cm⁻¹": {"r²SCAN": 887, "HSE06": 900, "PBEsol": 842, "RPBE": 834}, "methods'_range_as_%_of_their_mean": 7.6}, {"r²SCAN_wavenumber_cm⁻¹": 487, "degeneracy": 1, "lies": "22% above the host's phonon bands", "motion": "Si#1 moves to and fro between P#4 and P#5, lengthening one distance as it shortens the other: an asymmetric stretch.", "shares_of_its_kinetic_energy": {"Si#1": 0.6, "P#4": 0.18, "P#5": 0.18}, "moves_for_a_longest_of_1": {"Si#1": "0.00 0.71 0.71", "O#2": "0.00 -0.10 -0.10", "P#4": "0.24 -0.29 -0.37", "P#5": "-0.24 -0.37 -0.29", "P#6": "0.00 -0.08 -0.08"}, "changes_of_bonds_with_those_moves": {"Si#1–P#4": 1.37, "Si#1–P#5": -1.36}, "direction_of_Si#1's_move": "0° from a ⟨110⟩ direction", "isotopes_in_r²SCAN": [{"change": "³⁰Si in place of ²⁸Si at Si#1", "wavenumber_cm⁻¹": 477, "shift_cm⁻¹": -9.7}], "by_method_with_64_sites_and_one_k_point_cm⁻¹": {"r²SCAN": 489, "HSE06": 501, "PBEsol": 477, "RPBE": 487}, "methods'_range_as_%_of_their_mean": 4.8}, {"r²SCAN_wavenumber_cm⁻¹": 442, "degeneracy": 1, "lies": "11% above the host's phonon bands", "shares_of_its_kinetic_energy": {"Si#1": 0.4, "P#5": 0.22, "P#4": 0.22, "O#2": 0.07, "P#6": 0.03}, "moves_for_a_longest_of_1": {"Si#1": "-0.99 -0.09 0.08", "O#2": "0.22 -0.35 0.35", "Ga#3": "-0.03 0.07 -0.07", "P#4": "0.51 -0.15 -0.45", "P#5": "0.51 0.45 0.15", "P#6": "0.26 0.02 -0.02", "Ga#9": "-0.06 -0.02 0.02"}, "changes_of_bonds_with_those_moves": {"O#2–Ga#3": -0.64, "Si#1–P#4": 1.18, "Si#1–P#5": 1.19, "Si#1–P#6": -0.65}, "direction_of_Si#1's_move": "7° from a ⟨100⟩ direction", "isotopes_in_r²SCAN": [{"change": "¹⁸O in place of ¹⁶O at O#2", "wavenumber_cm⁻¹": 440, "shift_cm⁻¹": -1.7}, {"change": "³⁰Si in place of ²⁸Si at Si#1", "wavenumber_cm⁻¹": 436, "shift_cm⁻¹": -5.8}], "by_method_with_64_sites_and_one_k_point_cm⁻¹": {"r²SCAN": 439, "HSE06": 448, "PBEsol": 425, "RPBE": 436}, "methods'_range_as_%_of_their_mean": 5.3}, {"r²SCAN_wavenumber_cm⁻¹": 293, "degeneracy": 1, "lies": "in the gap between the host's phonon bands, from 255 to 329 cm⁻¹", "shares_of_its_kinetic_energy": {"P#6": 0.31, "O#2": 0.21, "P#4": 0.07, "P#5": 0.07, "Si#1": 0.06, "Ga#3": 0.03, "Ga#9": 0.03}, "moves_for_a_longest_of_1": {"Si#1": "0.39 -0.04 0.03", "O#2": "-0.94 0.24 -0.23", "Ga#3": "0.14 -0.07 0.07", "P#4": "0.29 -0.28 0.02", "P#5": "0.28 -0.02 0.28", "P#6": "0.65 0.40 -0.41", "Ga#9": "-0.08 -0.10 0.11"}, "changes_of_bonds_with_those_moves": {"O#2–Ga#3": 0.7, "Si#1–P#6": 0.33}, "direction_of_O#2's_move": "19° from a ⟨100⟩ direction", "isotopes_in_r²SCAN": [{"change": "¹⁸O in place of ¹⁶O at O#2", "wavenumber_cm⁻¹": 289, "shift_cm⁻¹": -3.7}, {"change": "³⁰Si in place of ²⁸Si at Si#1", "wavenumber_cm⁻¹": 292, "shift_cm⁻¹": -0.6}]}, {"r²SCAN_wavenumber_cm⁻¹": 273, "degeneracy": 1, "lies": "in the gap between the host's phonon bands, from 255 to 329 cm⁻¹", "shares_of_its_kinetic_energy": {"P#5": 0.16, "O#2": 0.15, "P#4": 0.15, "Si#1": 0.13, "Ga#7": 0.08, "Ga#8": 0.07, "P#6": 0.02}, "moves_for_a_longest_of_1": {"Si#1": "0.00 0.49 0.50", "O#2": "-0.01 -0.71 -0.71", "P#4": "-0.13 0.60 0.37", "P#5": "0.13 0.37 0.62", "P#6": "0.00 0.20 0.20", "Ga#7": "0.12 -0.23 -0.22", "Ga#8": "-0.11 -0.22 -0.22"}, "isotopes_in_r²SCAN": [{"change": "¹⁸O in place of ¹⁶O at O#2", "wavenumber_cm⁻¹": 270, "shift_cm⁻¹": -2.1}, {"change": "³⁰Si in place of ²⁸Si at Si#1", "wavenumber_cm⁻¹": 271, "shift_cm⁻¹": -1.3}]}, {"r²SCAN_wavenumber_cm⁻¹": 267, "degeneracy": 1, "lies": "in the gap between the host's phonon bands, from 255 to 329 cm⁻¹", "shares_of_its_kinetic_energy": {"P#6": 0.34, "Si#1": 0.14, "Ga#9": 0.07, "Ga#3": 0.06, "O#2": 0.03}, "moves_for_a_longest_of_1": {"Si#1": "-0.34 0.42 -0.41", "O#2": "0.22 0.25 -0.26", "Ga#3": "0.04 -0.19 0.19", "P#4": "-0.09 0.16 -0.07", "P#5": "-0.09 0.07 -0.15", "P#6": "-0.33 0.67 -0.67", "Ga#9": "-0.11 -0.21 0.21"}, "changes_of_bonds_with_those_moves": {"O#2–Ga#3": 0.56, "Si#1–P#6": 0.28}, "isotopes_in_r²SCAN": [{"change": "¹⁸O in place of ¹⁶O at O#2", "wavenumber_cm⁻¹": 267, "shift_cm⁻¹": -0.5}, {"change": "³⁰Si in place of ²⁸Si at Si#1", "wavenumber_cm⁻¹": 266, "shift_cm⁻¹": -1.4}]}], "light_atoms_in_r²SCAN": [{"atom": "O#2", "neighbours_Å": {"Si#1": 1.621, "Ga#3": 1.968}, "angle_between_them_°": 145, "principal_axes": [{"axis": "-0.24 -0.69 0.69", "force_constant_eV/Å²": 32.5, "own_wavenumber_cm⁻¹": 743, "quartiles_cm⁻¹": [380, 890, 890]}, {"axis": "-0.97 0.17 -0.17", "force_constant_eV/Å²": 4.37, "own_wavenumber_cm⁻¹": 273, "quartiles_cm⁻¹": [200, 250, 330]}, {"axis": "0.00 0.71 0.71", "force_constant_eV/Å²": 2.76, "own_wavenumber_cm⁻¹": 217, "quartiles_cm⁻¹": [170, 180, 250]}]}, {"atom": "Si#1", "neighbours_Å": {"O#2": 1.621, "P#4": 2.265, "P#5": 2.265, "P#6": 2.385}, "principal_axes": [{"axis": "0.36 0.66 -0.66", "force_constant_eV/Å²": 33.6, "own_wavenumber_cm⁻¹": 572, "quartiles_cm⁻¹": [240, 390, 890]}, {"axis": "0.00 -0.71 -0.71", "force_constant_eV/Å²": 16.6, "own_wavenumber_cm⁻¹": 402, "quartiles_cm⁻¹": [270, 490, 490]}, {"axis": "0.93 -0.26 0.26", "force_constant_eV/Å²": 12.1, "own_wavenumber_cm⁻¹": 343, "quartiles_cm⁻¹": [230, 360, 440]}]}], "bonds_by_method_with_64_sites_and_one_k_point_Å": {"Si#1–O#2": {"r²SCAN": 1.622, "HSE06": 1.617, "PBEsol": 1.639, "RPBE": 1.642}}, "host_crystal": {"primitive_cell_Å": ["2.7260 -2.7260 0.0000", "-2.7260 0.0000 -2.7260", "2.7260 2.7260 0.0000"], "supercell_matrices": {"64 sites": [[-2, -4, -2], [-2, 0, 2], [-2, 0, -2]]}}, "run_times": ["r²SCAN relaxation, force constants and local modes, in VASP, in the small cell, on a 2×2×2 k-mesh (64 atoms): 7,326 s on 32 vCPUs (Intel Xeon).", "r²SCAN relaxation and displacements, in VASP, in the small cell (64 atoms): 1,885 s on 16 vCPUs (Intel Xeon).", "HSE06 relaxation and displacements, in VASP, in the small cell (64 atoms): 3,109 s on 32 vCPUs (Intel Xeon).", "PBEsol relaxation and displacements, in VASP, in the small cell (64 atoms): 787 s on 16 vCPUs (Intel Xeon).", "RPBE relaxation and displacements, in VASP, in the small cell (64 atoms): 602 s on 16 vCPUs (Intel Xeon).", "r²SCAN single point at another spin, in VASP, in the small cell (64 atoms): 300 s on 16 vCPUs (AMD EPYC)."]}